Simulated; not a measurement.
{"formula": "CmBr3", "space_group": "Cmcm", "property": "altermagnetism and spin splitting", "method": {"name": "r²SCAN+rVV10", "program": "dft", "known_error": "Its classing of a given order agreed with a second analysis for all 137 antiferromagnets in our tests, so it is as sure as the calculated order and structure."}, "notes": ["These values belong to the calculated collinear order, which may well not be the real one, and another order would have others.", "The values leave out spin–orbit coupling.", "The remaining notes are on the crystal's structure and ground state.", "Nearly all the compounds of Cm from which the hull is built are copies of like elements' compounds, so a missing competing phase is likelier than usual.", "The gap of a halide in r²SCAN+rVV10 is typically 25 to 35% too narrow, by our tests.", "With spin–orbit coupling a gap in r²SCAN+rVV10 is usually too narrow, so it needn't be nearer the real one than the gap without.", "r²SCAN+rVV10 can choose the wrong magnetic order, or give one to a crystal that really has none."], "structure": {"cell": {"a": 4.046, "b": 12.669, "c": 9.12}, "sites": [["Cm", "4c", 0, 0.2431, 0.25], ["Br", "4c", 0, 0.5816, 0.25], ["Br", "8f", 0, 0.1452, 0.5653]], "relaxed_in": "r²SCAN+rVV10", "starting_structure": "a guess, made by putting other elements into another crystal's structure, with its cell estimated from like compounds, by learned potentials and a fit to DFT's volumes"}, "values": {"is_altermagnet": false, "largest_spin_moment_within_a_sphere_μB": 6.77}, "ground_state": {"method": "r²SCAN+rVV10", "program": "dft", "energy_above_hull_meV_per_atom": 0, "magnetic_order": "antiferromagnetic"}, "notes_on_the_results": {"notes": ["In the calculated order, spins are opposed in all of the Cm–Cm pairs at 4.05 Å and in half at 4.99 Å. The real crystal's pattern can be another.", "It isn't an altermagnet, since a translation takes one spin's atoms to the other's, which makes the two spins' bands the same at every k-point. None of the orders that were searched is one."]}}